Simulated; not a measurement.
{"series": "Thermal ALD on CoSi₂(111) with SiH2Cl2", "what_changes": "the metal's precursor", "about": "These values are gathered from the members' own records, and the series may have further members that aren't given here. A pair of members is compared in the methods that have both. The methods disagree on it if two put it in opposite orders, each by more than any stated margin, and it's otherwise too close to tell if one is within that margin. Signs are counted likewise. A percentage is null where the mean size is within the margin. Agreement between methods doesn't show that they're right.", "quantities": [{"quantity": "the lowest temperature at which the film grows, limited or not, in K", "methods_and_checks": ["Our own mean-field simulations of thermal ALD on one face of the film, every 25 °C from 50 to 650 °C, with rate constants from plane-wave DFT: rev-vdW-DF2's structures and vibrations, and each functional's single points. Doses are 10 Pa of the precursor for 2 s and 100 Pa of each co-reactant for 10 s. optB88-vdW is close kin to rev-vdW-DF2, and RPBE has no dispersion, which can give a molecule a false barrier to landing. The model has only the film's own surface and buries free carbon only where a quantity says so, so it can miss the decomposition that ends a real window. It assumes that by-products never return, so that an uphill cycle can run, that a dose of Si or B limits itself, and that just one layer of a compound film can react in a cycle, and mixes freely. It also assumes that H and a co-reactant's own species don't crowd the precursor's, though in DFT's layers they do. Many windows rest on that, so a note gives rev-vdW-DF2's value with shared crowding where it differs. Each cycle has its own list of steps, whose choice can change a carbon-bearing precursor's growth hundreds of times, and decide whether there is any. A full layer can jam, since a step's products need their whole size in it, which can give a false lack of growth. Growth can be very sensitive to those sizes: making one residue 7% smaller cut one cycle's a hundredfold, and giving fragments that differ only in H their own sizes, in place of one, moved some onsets by over 200 K, in several functionals alike. Growth counts as the film's where it's near its composition, the precursor doesn't go on depositing with its residues, and no one foreign solid stays favoured, with over one atom a nm² of its foreign elements on the face, through all the doses (in unlimited growth, the precursor's) of the last cycle, or of most of the last ones where they swing. One usually is after some dose, so a real film may be impure. Growth doesn't count as self-limited where a longer dose of the precursor, or of a co-reactant with Al or Zn, was found to raise the deposit steeply, to several layers. All four functionals put every checked deposition from a halide, a carbonyl or RuO4 too far uphill, by about half of its enthalpy's mean size, so a lack of growth, or etching, may be false even where they agree. This model missed our pass mark against published processes (70% of each outcome right, and temperatures within 50 K, better than guessing their median and 75% in order). So did an earlier version, whose cases guided its changes. It ran at its own doses, on flat faces, and is fitted to no case, but wasn't built blind to any. Growth counted, self-limited or not, at any temperature that the paper tried, unless one foreign solid stayed favoured. The figures are rev-vdW-DF2's. Its new cases are too few for a pass. Of 6 processes that grew the metal, it grew it in 3, but all of those are just old cases with one more dose. In 6 that grew an oxide or a nitride, it grew no metal, but nothing else either. For 7 precursors, its temperatures of decomposition were a mean 219 K from the published ones (42% of the absolute temperature; +162 K with its sign), or 120 K (23%; +40 K) if their carbon can become graphite, against 85 K for guessing their median. Many of the published ones are only upper bounds, and one is disputed. On the old cases, which are no test of the changes, it grew the metal in 19 of the 24 that did (RPBE in 4, and rev-vdW-DF2 in 2 if every adsorbate crowds every other), and wrongly in 3 of the 11 that didn't. It was off by 78 K (16%; +58 K) in 18 lowest reported temperatures of growth, against 47 K for guessing, and by 267 K (50%; +255 K) in 8 of decomposition, or 126 K (24%; +37 K) with graphite, against 86 K. Temperatures outside 50 to 650 °C count as those ends, and without graphite 9 of the 15 precursors didn't decompose below 650 °C. Most of the processes that grew the metal burn the ligands of Ru, Rh or Ir, and none confirms the model's growth from a chloride, or of a silicide or an aluminide. The model also missed our pass mark on published processes for Co, Cu, Ni, Pt, W and four nitrides, with no silicide or aluminide among them. They were listed beforehand, but the model was then changed after runs on closely related cycles, and a few weren't calculated. In rev-vdW-DF2 it grew the metal in 13 of 15 that did (7 if every adsorbate crowds every other, and 4 in RPBE), though two of those were only a Cu precursor's own decomposition. The count stayed at 13 until more of nitrogen's steps were added, which made it 14, but that came after these results had been seen, so the gain is no test. It grew the metal in just 2 of 12 more that had been set aside as poorer tests. It grew a conducting nitride in 2 of 10 that did, and only from 450 °C. Of 28 that gave an oxide, another nitride or nothing, it wrongly grew the conductor in 11 (4 with that crowding), and nothing in 14. With O₂ or O₃ as the only co-reactant, all 12 processes of Co, Cu, Ni and W really gave oxides, but it gave the metal in 7. It was off by a mean 122 K (23% of the absolute temperature; +89 K with its sign) in 11 lowest reported temperatures of growth, most of all on the nitrides, against 79 K for guessing their median. In 11 temperatures of decomposition, many only bounds and none on Cu or Ni, it was off by 264 K (51%; +264 K), or 135 K (26%; +84 K) with graphite, against 66 K. Those figures count as 650 °C the 2 that didn't grow below that, and the 7 that didn't decompose (1 with graphite)."], "members": [{"member": "Co(CH2CHCH2)(CO)3", "note": "None up to 923 K in rev-vdW-DF2, r²SCAN+rVV10, optB88-vdW and RPBE. How much of it would form wasn't calculated. Any metal from the precursor by itself grows at this compound face's rates, though it would soon cover the face, so such growth may be false. The precursor's carbon has no sink in the model's main runs, so any that stays shuts the face, and limits the growth by assumption. A lack of deposition by the precursor alone, or a window's upper end, is therefore no sign that it's stable. In the other limit, if its carbon can also become graphite with no barrier, which may be too easy, the precursor alone first goes on depositing at 250 °C in rev-vdW-DF2. Only bare C atoms and chains become graphite, so any other fragments can jam the face, and delay that by over 100 K. In rev-vdW-DF2 at 400 °C a dose converts or removes nearly all of the main solid in the one layer within reach, so with a deeper reach it might go on. Near or below the simulated amounts of Cl*, DFT's layers rebuild the face or react, so their saturation is unsure, and a real face may go on reacting."}, {"member": "Co(CO)3(NO)", "note": "None up to 923 K in rev-vdW-DF2, r²SCAN+rVV10, optB88-vdW and RPBE. The precursor's carbon has no sink in the model's main runs, so any that stays shuts the face, and limits the growth by assumption. A lack of deposition by the precursor alone, or a window's upper end, is therefore no sign that it's stable. In the other limit, if its carbon can also become graphite with no barrier, which may be too easy, the precursor alone still stops up to 650 °C in rev-vdW-DF2. Other residues, or fragments that don't reach bare C, can still shut the face, so that is no sign of stability either. Near or below the simulated amounts of O*, DFT's layers rebuild the face or react, so their saturation is unsure, and a real face may go on reacting."}, {"member": "Co(EtCp)2", "note": "None up to 923 K in rev-vdW-DF2, optB88-vdW and RPBE. How much of it would form wasn't calculated. Any metal from the precursor by itself grows at this compound face's rates, though it would soon cover the face, so such growth may be false. The precursor's carbon has no sink in the model's main runs, so any that stays shuts the face, and limits the growth by assumption. A lack of deposition by the precursor alone, or a window's upper end, is therefore no sign that it's stable. In the other limit, if its carbon can also become graphite with no barrier, which may be too easy, the precursor alone first goes on depositing at 350 °C in rev-vdW-DF2. Only bare C atoms and chains become graphite, so any other fragments can jam the face, and delay that by over 100 K. ", "r²SCAN+rVV10": 873.0}, {"member": "Co(Me-amd)2", "note": "None up to 923 K in rev-vdW-DF2, r²SCAN+rVV10, optB88-vdW and RPBE. Any metal from the precursor by itself grows at this compound face's rates, though it would soon cover the face, so such growth may be false. As the precursor lands, a ligand already lets go of much of its hold on the metal, so its binding includes that, and its first barriers aren't those of the whole molecule. Whether a search finds such a form is partly chance, and can make similar precursors' binding differ by over 2 eV. The precursor's carbon has no sink in the model's main runs, so any that stays shuts the face, and limits the growth by assumption. A lack of deposition by the precursor alone, or a window's upper end, is therefore no sign that it's stable. In the other limit, if its carbon can also become graphite with no barrier, which may be too easy, the precursor alone first goes on depositing at 250 °C in rev-vdW-DF2. Only bare C atoms and chains become graphite, so any other fragments can jam the face, and delay that by over 100 K. Each functional takes free Co(Me-amd)2 at its own lowest spin, with 1 unpaired electron in rev-vdW-DF2, but 3 in r²SCAN+rVV10. On the face they all began from rev-vdW-DF2's spin, so one that favours another may bind it too weakly, by up to several tenths of an eV. Near or below the simulated amounts of Cl*, DFT's layers rebuild the face or react, so their saturation is unsure, and a real face may go on reacting."}, {"member": "Co(acac)2", "note": "None up to 923 K in rev-vdW-DF2, r²SCAN+rVV10, optB88-vdW and RPBE. The cycles already deposit from 748 K in rev-vdW-DF2 (solid SiO2), 873 K in r²SCAN+rVV10 (solid SiO2) and 798 K in optB88-vdW (solid SiO2), and only the favouring of that solid keeps this from counting. How much of it would form wasn't calculated. Any metal from the precursor by itself grows at this compound face's rates, though it would soon cover the face, so such growth may be false. The precursor's carbon has no sink in the model's main runs, so any that stays shuts the face, and limits the growth by assumption. A lack of deposition by the precursor alone, or a window's upper end, is therefore no sign that it's stable. In the other limit, if its carbon can also become graphite with no barrier, which may be too easy, the precursor alone still stops up to 650 °C in rev-vdW-DF2. Other residues, or fragments that don't reach bare C, can still shut the face, so that is no sign of stability either. Each functional takes free Co(acac)2 at its own lowest spin, with 1 unpaired electron in rev-vdW-DF2, but 3 in r²SCAN+rVV10. On the face they all began from rev-vdW-DF2's spin, so one that favours another may bind it too weakly, by up to several tenths of an eV. Near or below the simulated amounts of O*, DFT's layers rebuild the face or react, so their saturation is unsure, and a real face may go on reacting."}, {"member": "Co(acac)3", "note": "None up to 923 K in rev-vdW-DF2 and RPBE. The cycles already deposit from 798 K in r²SCAN+rVV10 (solid C) and 798 K in optB88-vdW (solid SiO2), and only the favouring of that solid keeps this from counting. How much of it would form wasn't calculated. Any metal from the precursor by itself grows at this compound face's rates, though it would soon cover the face, so such growth may be false. The precursor's carbon has no sink in the model's main runs, so any that stays shuts the face, and limits the growth by assumption. A lack of deposition by the precursor alone, or a window's upper end, is therefore no sign that it's stable. In the other limit, if its carbon can also become graphite with no barrier, which may be too easy, the precursor alone still stops up to 650 °C in rev-vdW-DF2. Other residues, or fragments that don't reach bare C, can still shut the face, so that is no sign of stability either. Near or below the simulated amounts of O*, DFT's layers rebuild the face or react, so their saturation is unsure, and a real face may go on reacting.", "r²SCAN+rVV10": 848.0, "optB88-vdW": 923.0}, {"member": "Co(iPr-amd)2", "note": "None up to 923 K in rev-vdW-DF2, r²SCAN+rVV10, optB88-vdW and RPBE. The cycles already deposit from 548 K in rev-vdW-DF2 (solid C) and 548 K in optB88-vdW (solid C), and only the favouring of that solid keeps this from counting. How much of it would form wasn't calculated. Any metal from the precursor by itself grows at this compound face's rates, though it would soon cover the face, so such growth may be false. As the precursor lands, a ligand already lets go of much of its hold on the metal, so its binding includes that, and its first barriers aren't those of the whole molecule. Whether a search finds such a form is partly chance, and can make similar precursors' binding differ by over 2 eV. The precursor's carbon has no sink in the model's main runs, so any that stays shuts the face, and limits the growth by assumption. A lack of deposition by the precursor alone, or a window's upper end, is therefore no sign that it's stable. In the other limit, if its carbon can also become graphite with no barrier, which may be too easy, the precursor alone first goes on depositing at 250 °C in rev-vdW-DF2. Only bare C atoms and chains become graphite, so any other fragments can jam the face, and delay that by over 100 K. Each functional takes free Co(iPr-amd)2 at its own lowest spin, with 1 unpaired electron in rev-vdW-DF2, but 3 in r²SCAN+rVV10 and 3 in RPBE. On the face they all began from rev-vdW-DF2's spin, so one that favours another may bind it too weakly, by up to several tenths of an eV. Growth counts as self-limited at 325 to 375 °C in rev-vdW-DF2; 325 to 500 °C in optB88-vdW, though it's unlimited at a lower temperature. Only thresholds tell the two apart, so it may still rise in step with the dose. Near or below the simulated amounts of N*, DFT's layers rebuild the face or react, so their saturation is unsure, and a real face may go on reacting."}, {"member": "Co(iPr-dad)2", "note": "None up to 923 K in rev-vdW-DF2, r²SCAN+rVV10, optB88-vdW and RPBE. The cycles already deposit from 898 K in rev-vdW-DF2 (solid Si3N4) and 798 K in optB88-vdW (solid Si3N4), and only the favouring of that solid keeps this from counting. How much of it would form wasn't calculated. Any metal from the precursor by itself grows at this compound face's rates, though it would soon cover the face, so such growth may be false. The precursor's carbon has no sink in the model's main runs, so any that stays shuts the face, and limits the growth by assumption. A lack of deposition by the precursor alone, or a window's upper end, is therefore no sign that it's stable. In the other limit, if its carbon can also become graphite with no barrier, which may be too easy, the precursor alone still stops up to 650 °C in rev-vdW-DF2. Other residues, or fragments that don't reach bare C, can still shut the face, so that is no sign of stability either. "}, {"member": "Co(tmeda)Cl2", "note": "None up to 923 K in RPBE. With shared crowding, none. Any metal from the precursor by itself grows at this compound face's rates, though it would soon cover the face, so such growth may be false. As the precursor lands, a ligand already lets go of much of its hold on the metal, so its binding includes that, and its first barriers aren't those of the whole molecule. Whether a search finds such a form is partly chance, and can make similar precursors' binding differ by over 2 eV. The precursor's carbon has no sink in the model's main runs, so any that stays shuts the face, and limits the growth by assumption. A lack of deposition by the precursor alone, or a window's upper end, is therefore no sign that it's stable. In the other limit, if its carbon can also become graphite with no barrier, which may be too easy, the precursor alone first goes on depositing at 450 °C in rev-vdW-DF2. Only bare C atoms and chains become graphite, so any other fragments can jam the face, and delay that by over 100 K. In rev-vdW-DF2 at 350 to 400 °C a dose converts or removes nearly all of the main solid in the one layer within reach, so with a deeper reach it might go on. Near or below the simulated amounts of Cl*, DFT's layers rebuild the face or react, so their saturation is unsure, and a real face may go on reacting.", "rev-vdW-DF2": 623.0, "r²SCAN+rVV10": 773.0, "optB88-vdW": 623.0}, {"member": "Co2(CO)8", "note": "None up to 923 K in rev-vdW-DF2, r²SCAN+rVV10, optB88-vdW and RPBE. Any metal from the precursor by itself grows at this compound face's rates, though it would soon cover the face, so such growth may be false. The precursor's carbon has no sink in the model's main runs, so any that stays shuts the face, and limits the growth by assumption. A lack of deposition by the precursor alone, or a window's upper end, is therefore no sign that it's stable. In the other limit, if its carbon can also become graphite with no barrier, which may be too easy, the precursor alone first goes on depositing at 275 °C in rev-vdW-DF2. Only bare C atoms and chains become graphite, so any other fragments can jam the face, and delay that by over 100 K. Near or below the simulated amounts of Cl*, DFT's layers rebuild the face or react, so their saturation is unsure, and a real face may go on reacting."}, {"member": "CoCl2", "note": "None up to 923 K in RPBE. With shared crowding, none. For this halide the functionals may err downhill. rev-vdW-DF2's enthalpy of 1/2 [CoCl2]2(g) → Co(s) + Cl2(g) at 25 °C is 0.99 eV, 40% under ωB97M-V's 1.66 (which uses the metal's measured sublimation), and optB88-vdW's is near it. So their growth, above all by the precursor alone, may be false or begin too cold. Any metal from the precursor by itself grows at this compound face's rates, though it would soon cover the face, so such growth may be false. In rev-vdW-DF2 CoCl2's dose is over 10,000 times its vapour pressure at 50 to 225 °C, so it would probably just condense there. The model doesn't let it, so any growth there may be false. In rev-vdW-DF2 at 275 to 400 °C a dose converts or removes nearly all of the main solid in the one layer within reach, so with a deeper reach it might go on. Near or below the simulated amounts of Cl*, DFT's layers rebuild the face or react, so their saturation is unsure, and a real face may go on reacting.", "rev-vdW-DF2": 648.0, "r²SCAN+rVV10": 798.0, "optB88-vdW": 648.0}, {"member": "CoCp(CO)2", "note": "None up to 923 K in r²SCAN+rVV10 and RPBE. With shared crowding, none. The cycles already deposit from 673 K in rev-vdW-DF2 (solid C) and 673 K in optB88-vdW (solid C), and only the favouring of that solid keeps this from counting. How much of it would form wasn't calculated. Any metal from the precursor by itself grows at this compound face's rates, though it would soon cover the face, so such growth may be false. The precursor's carbon has no sink in the model's main runs, so any that stays shuts the face, and limits the growth by assumption. A lack of deposition by the precursor alone, or a window's upper end, is therefore no sign that it's stable. In the other limit, if its carbon can also become graphite with no barrier, which may be too easy, the precursor alone first goes on depositing at 375 °C in rev-vdW-DF2. Only bare C atoms and chains become graphite, so any other fragments can jam the face, and delay that by over 100 K. ", "rev-vdW-DF2": 798.0, "optB88-vdW": 748.0}, {"member": "CoH(PF3)4", "note": "None up to 923 K in r²SCAN+rVV10 and RPBE. With shared crowding, none. Any metal from the precursor by itself grows at this compound face's rates, though it would soon cover the face, so such growth may be false. Growth counts as self-limited at 425 to 600 °C in optB88-vdW, though it's unlimited at a lower temperature. Only thresholds tell the two apart, so it may still rise in step with the dose.", "rev-vdW-DF2": 798.0, "optB88-vdW": 573.0}], "agreement": {"margin": 25.0, "all methods": {"on_each_member's_sign": {"agree": 5, "disagree": 0}, "on_each_pair's_order": {"agree": 4, "disagree": 2, "too_close_to_tell": 2}}, "r²SCAN+rVV10 against optB88-vdW": {"on_each_member's_sign": {"agree": 3, "disagree": 0}, "on_each_pair's_order": {"agree": 2, "disagree": 0, "too_close_to_tell": 1}, "mean_difference": 75.0, "mean_absolute_difference_as_percent_of_the_mean_size": 17.1, "mean_absolute_difference_in_changes_between_members_as_percent_of_their_mean_size": 75.0}, "rev-vdW-DF2 against optB88-vdW": {"on_each_member's_sign": {"agree": 4, "disagree": 0}, "on_each_pair's_order": {"agree": 2, "disagree": 2, "too_close_to_tell": 2}, "mean_difference": 68.8, "mean_absolute_difference_as_percent_of_the_mean_size": 10.6, "mean_absolute_difference_in_changes_between_members_as_percent_of_their_mean_size": 131.8}}}, {"quantity": "the lowest temperature at which the precursor by itself goes on depositing its metal, or a carbide, nitride, oxide or phosphide of it, in K", "methods_and_checks": ["Our own mean-field simulations of thermal ALD on one face of the film, every 25 °C from 50 to 650 °C, with rate constants from plane-wave DFT: rev-vdW-DF2's structures and vibrations, and each functional's single points. Doses are 10 Pa of the precursor for 2 s and 100 Pa of each co-reactant for 10 s. optB88-vdW is close kin to rev-vdW-DF2, and RPBE has no dispersion, which can give a molecule a false barrier to landing. The model has only the film's own surface and buries free carbon only where a quantity says so, so it can miss the decomposition that ends a real window. It assumes that by-products never return, so that an uphill cycle can run, that a dose of Si or B limits itself, and that just one layer of a compound film can react in a cycle, and mixes freely. It also assumes that H and a co-reactant's own species don't crowd the precursor's, though in DFT's layers they do. Many windows rest on that, so a note gives rev-vdW-DF2's value with shared crowding where it differs. Each cycle has its own list of steps, whose choice can change a carbon-bearing precursor's growth hundreds of times, and decide whether there is any. A full layer can jam, since a step's products need their whole size in it, which can give a false lack of growth. Growth can be very sensitive to those sizes: making one residue 7% smaller cut one cycle's a hundredfold, and giving fragments that differ only in H their own sizes, in place of one, moved some onsets by over 200 K, in several functionals alike. Growth counts as the film's where it's near its composition, the precursor doesn't go on depositing with its residues, and no one foreign solid stays favoured, with over one atom a nm² of its foreign elements on the face, through all the doses (in unlimited growth, the precursor's) of the last cycle, or of most of the last ones where they swing. One usually is after some dose, so a real film may be impure. Growth doesn't count as self-limited where a longer dose of the precursor, or of a co-reactant with Al or Zn, was found to raise the deposit steeply, to several layers. All four functionals put every checked deposition from a halide, a carbonyl or RuO4 too far uphill, by about half of its enthalpy's mean size, so a lack of growth, or etching, may be false even where they agree. This model missed our pass mark against published processes (70% of each outcome right, and temperatures within 50 K, better than guessing their median and 75% in order). So did an earlier version, whose cases guided its changes. It ran at its own doses, on flat faces, and is fitted to no case, but wasn't built blind to any. Growth counted, self-limited or not, at any temperature that the paper tried, unless one foreign solid stayed favoured. The figures are rev-vdW-DF2's. Its new cases are too few for a pass. Of 6 processes that grew the metal, it grew it in 3, but all of those are just old cases with one more dose. In 6 that grew an oxide or a nitride, it grew no metal, but nothing else either. For 7 precursors, its temperatures of decomposition were a mean 219 K from the published ones (42% of the absolute temperature; +162 K with its sign), or 120 K (23%; +40 K) if their carbon can become graphite, against 85 K for guessing their median. Many of the published ones are only upper bounds, and one is disputed. On the old cases, which are no test of the changes, it grew the metal in 19 of the 24 that did (RPBE in 4, and rev-vdW-DF2 in 2 if every adsorbate crowds every other), and wrongly in 3 of the 11 that didn't. It was off by 78 K (16%; +58 K) in 18 lowest reported temperatures of growth, against 47 K for guessing, and by 267 K (50%; +255 K) in 8 of decomposition, or 126 K (24%; +37 K) with graphite, against 86 K. Temperatures outside 50 to 650 °C count as those ends, and without graphite 9 of the 15 precursors didn't decompose below 650 °C. Most of the processes that grew the metal burn the ligands of Ru, Rh or Ir, and none confirms the model's growth from a chloride, or of a silicide or an aluminide. The model also missed our pass mark on published processes for Co, Cu, Ni, Pt, W and four nitrides, with no silicide or aluminide among them. They were listed beforehand, but the model was then changed after runs on closely related cycles, and a few weren't calculated. In rev-vdW-DF2 it grew the metal in 13 of 15 that did (7 if every adsorbate crowds every other, and 4 in RPBE), though two of those were only a Cu precursor's own decomposition. The count stayed at 13 until more of nitrogen's steps were added, which made it 14, but that came after these results had been seen, so the gain is no test. It grew the metal in just 2 of 12 more that had been set aside as poorer tests. It grew a conducting nitride in 2 of 10 that did, and only from 450 °C. Of 28 that gave an oxide, another nitride or nothing, it wrongly grew the conductor in 11 (4 with that crowding), and nothing in 14. With O₂ or O₃ as the only co-reactant, all 12 processes of Co, Cu, Ni and W really gave oxides, but it gave the metal in 7. It was off by a mean 122 K (23% of the absolute temperature; +89 K with its sign) in 11 lowest reported temperatures of growth, most of all on the nitrides, against 79 K for guessing their median. In 11 temperatures of decomposition, many only bounds and none on Cu or Ni, it was off by 264 K (51%; +264 K), or 135 K (26%; +84 K) with graphite, against 66 K. Those figures count as 650 °C the 2 that didn't grow below that, and the 7 that didn't decompose (1 with graphite)."], "members": [{"member": "Co(CH2CHCH2)(CO)3", "note": "No temperature can be given in RPBE. With shared crowding, 548 K. Any metal from the precursor by itself grows at this compound face's rates, though it would soon cover the face, so such growth may be false. The precursor's carbon has no sink in the model's main runs, so any that stays shuts the face, and limits the growth by assumption. A lack of deposition by the precursor alone, or a window's upper end, is therefore no sign that it's stable. In the other limit, if its carbon can also become graphite with no barrier, which may be too easy, the precursor alone first goes on depositing at 250 °C in rev-vdW-DF2. Only bare C atoms and chains become graphite, so any other fragments can jam the face, and delay that by over 100 K.", "rev-vdW-DF2": 523.0, "r²SCAN+rVV10": 498.0, "optB88-vdW": 573.0}, {"member": "Co(CO)3(NO)", "note": "No temperature can be given in rev-vdW-DF2, r²SCAN+rVV10, optB88-vdW and RPBE. The precursor's carbon has no sink in the model's main runs, so any that stays shuts the face, and limits the growth by assumption. A lack of deposition by the precursor alone, or a window's upper end, is therefore no sign that it's stable. In the other limit, if its carbon can also become graphite with no barrier, which may be too easy, the precursor alone still stops up to 650 °C in rev-vdW-DF2. Other residues, or fragments that don't reach bare C, can still shut the face, so that is no sign of stability either. Near or below the simulated amounts of O*, DFT's layers rebuild the face or react, so their saturation is unsure, and a real face may go on reacting."}, {"member": "Co(EtCp)2", "note": "No temperature can be given in RPBE. With shared crowding, 698 K. Any metal from the precursor by itself grows at this compound face's rates, though it would soon cover the face, so such growth may be false. The precursor's carbon has no sink in the model's main runs, so any that stays shuts the face, and limits the growth by assumption. A lack of deposition by the precursor alone, or a window's upper end, is therefore no sign that it's stable. In the other limit, if its carbon can also become graphite with no barrier, which may be too easy, the precursor alone first goes on depositing at 350 °C in rev-vdW-DF2. Only bare C atoms and chains become graphite, so any other fragments can jam the face, and delay that by over 100 K.", "r²SCAN+rVV10": 873.0, "optB88-vdW": 648.0}, {"member": "Co(Me-amd)2", "note": "With shared crowding, 573 K. Any metal from the precursor by itself grows at this compound face's rates, though it would soon cover the face, so such growth may be false. As the precursor lands, a ligand already lets go of much of its hold on the metal, so its binding includes that, and its first barriers aren't those of the whole molecule. Whether a search finds such a form is partly chance, and can make similar precursors' binding differ by over 2 eV. The precursor's carbon has no sink in the model's main runs, so any that stays shuts the face, and limits the growth by assumption. A lack of deposition by the precursor alone, or a window's upper end, is therefore no sign that it's stable. In the other limit, if its carbon can also become graphite with no barrier, which may be too easy, the precursor alone first goes on depositing at 250 °C in rev-vdW-DF2. Only bare C atoms and chains become graphite, so any other fragments can jam the face, and delay that by over 100 K. Each functional takes free Co(Me-amd)2 at its own lowest spin, with 1 unpaired electron in rev-vdW-DF2, but 3 in r²SCAN+rVV10. On the face they all began from rev-vdW-DF2's spin, so one that favours another may bind it too weakly, by up to several tenths of an eV.", "rev-vdW-DF2": 523.0, "r²SCAN+rVV10": 448.0, "optB88-vdW": 548.0, "RPBE": 748.0}, {"member": "Co(acac)2", "note": "No temperature can be given in RPBE. With shared crowding, 773 K. Any metal from the precursor by itself grows at this compound face's rates, though it would soon cover the face, so such growth may be false. The precursor's carbon has no sink in the model's main runs, so any that stays shuts the face, and limits the growth by assumption. A lack of deposition by the precursor alone, or a window's upper end, is therefore no sign that it's stable. In the other limit, if its carbon can also become graphite with no barrier, which may be too easy, the precursor alone still stops up to 650 °C in rev-vdW-DF2. Other residues, or fragments that don't reach bare C, can still shut the face, so that is no sign of stability either. Each functional takes free Co(acac)2 at its own lowest spin, with 1 unpaired electron in rev-vdW-DF2, but 3 in r²SCAN+rVV10. On the face they all began from rev-vdW-DF2's spin, so one that favours another may bind it too weakly, by up to several tenths of an eV. Near or below the simulated amounts of O*, DFT's layers rebuild the face or react, so their saturation is unsure, and a real face may go on reacting.", "rev-vdW-DF2": 748.0, "r²SCAN+rVV10": 823.0, "optB88-vdW": 798.0}, {"member": "Co(acac)3", "note": "No temperature can be given in rev-vdW-DF2, r²SCAN+rVV10 and RPBE. Any metal from the precursor by itself grows at this compound face's rates, though it would soon cover the face, so such growth may be false. The precursor's carbon has no sink in the model's main runs, so any that stays shuts the face, and limits the growth by assumption. A lack of deposition by the precursor alone, or a window's upper end, is therefore no sign that it's stable. In the other limit, if its carbon can also become graphite with no barrier, which may be too easy, the precursor alone still stops up to 650 °C in rev-vdW-DF2. Other residues, or fragments that don't reach bare C, can still shut the face, so that is no sign of stability either. Near or below the simulated amounts of O*, DFT's layers rebuild the face or react, so their saturation is unsure, and a real face may go on reacting.", "optB88-vdW": 798.0}, {"member": "Co(iPr-amd)2", "note": "No temperature can be given in RPBE. Any metal from the precursor by itself grows at this compound face's rates, though it would soon cover the face, so such growth may be false. As the precursor lands, a ligand already lets go of much of its hold on the metal, so its binding includes that, and its first barriers aren't those of the whole molecule. Whether a search finds such a form is partly chance, and can make similar precursors' binding differ by over 2 eV. The precursor's carbon has no sink in the model's main runs, so any that stays shuts the face, and limits the growth by assumption. A lack of deposition by the precursor alone, or a window's upper end, is therefore no sign that it's stable. In the other limit, if its carbon can also become graphite with no barrier, which may be too easy, the precursor alone first goes on depositing at 250 °C in rev-vdW-DF2. Only bare C atoms and chains become graphite, so any other fragments can jam the face, and delay that by over 100 K. Each functional takes free Co(iPr-amd)2 at its own lowest spin, with 1 unpaired electron in rev-vdW-DF2, but 3 in r²SCAN+rVV10 and 3 in RPBE. On the face they all began from rev-vdW-DF2's spin, so one that favours another may bind it too weakly, by up to several tenths of an eV. Near or below the simulated amounts of N*, DFT's layers rebuild the face or react, so their saturation is unsure, and a real face may go on reacting.", "rev-vdW-DF2": 523.0, "optB88-vdW": 548.0}, {"member": "Co(iPr-dad)2", "note": "No temperature can be given in rev-vdW-DF2, r²SCAN+rVV10 and RPBE. Any metal from the precursor by itself grows at this compound face's rates, though it would soon cover the face, so such growth may be false. The precursor's carbon has no sink in the model's main runs, so any that stays shuts the face, and limits the growth by assumption. A lack of deposition by the precursor alone, or a window's upper end, is therefore no sign that it's stable. In the other limit, if its carbon can also become graphite with no barrier, which may be too easy, the precursor alone still stops up to 650 °C in rev-vdW-DF2. Other residues, or fragments that don't reach bare C, can still shut the face, so that is no sign of stability either.", "optB88-vdW": 848.0}, {"member": "Co(tmeda)Cl2", "note": "No temperature can be given in rev-vdW-DF2, optB88-vdW and RPBE. With shared crowding, 773 K. Any metal from the precursor by itself grows at this compound face's rates, though it would soon cover the face, so such growth may be false. As the precursor lands, a ligand already lets go of much of its hold on the metal, so its binding includes that, and its first barriers aren't those of the whole molecule. Whether a search finds such a form is partly chance, and can make similar precursors' binding differ by over 2 eV. The precursor's carbon has no sink in the model's main runs, so any that stays shuts the face, and limits the growth by assumption. A lack of deposition by the precursor alone, or a window's upper end, is therefore no sign that it's stable. In the other limit, if its carbon can also become graphite with no barrier, which may be too easy, the precursor alone first goes on depositing at 450 °C in rev-vdW-DF2. Only bare C atoms and chains become graphite, so any other fragments can jam the face, and delay that by over 100 K. Near or below the simulated amounts of Cl*, DFT's layers rebuild the face or react, so their saturation is unsure, and a real face may go on reacting.", "r²SCAN+rVV10": 748.0}, {"member": "Co2(CO)8", "note": "Any metal from the precursor by itself grows at this compound face's rates, though it would soon cover the face, so such growth may be false. The precursor's carbon has no sink in the model's main runs, so any that stays shuts the face, and limits the growth by assumption. A lack of deposition by the precursor alone, or a window's upper end, is therefore no sign that it's stable. In the other limit, if its carbon can also become graphite with no barrier, which may be too easy, the precursor alone first goes on depositing at 275 °C in rev-vdW-DF2. Only bare C atoms and chains become graphite, so any other fragments can jam the face, and delay that by over 100 K.", "rev-vdW-DF2": 548.0, "r²SCAN+rVV10": 473.0, "optB88-vdW": 548.0, "RPBE": 548.0}, {"member": "CoCl2", "note": "None up to 923 K in r²SCAN+rVV10 and RPBE. For this halide the functionals may err downhill. rev-vdW-DF2's enthalpy of 1/2 [CoCl2]2(g) → Co(s) + Cl2(g) at 25 °C is 0.99 eV, 40% under ωB97M-V's 1.66 (which uses the metal's measured sublimation), and optB88-vdW's is near it. So their growth, above all by the precursor alone, may be false or begin too cold. Any metal from the precursor by itself grows at this compound face's rates, though it would soon cover the face, so such growth may be false. In rev-vdW-DF2 CoCl2's dose is over 10,000 times its vapour pressure at 50 to 225 °C, so it would probably just condense there. The model doesn't let it, so any growth there may be false. Near or below the simulated amounts of Cl*, DFT's layers rebuild the face or react, so their saturation is unsure, and a real face may go on reacting.", "rev-vdW-DF2": 523.0}, {"member": "CoCp(CO)2", "note": "No temperature can be given in RPBE. Any metal from the precursor by itself grows at this compound face's rates, though it would soon cover the face, so such growth may be false. The precursor's carbon has no sink in the model's main runs, so any that stays shuts the face, and limits the growth by assumption. A lack of deposition by the precursor alone, or a window's upper end, is therefore no sign that it's stable. In the other limit, if its carbon can also become graphite with no barrier, which may be too easy, the precursor alone first goes on depositing at 375 °C in rev-vdW-DF2. Only bare C atoms and chains become graphite, so any other fragments can jam the face, and delay that by over 100 K.", "rev-vdW-DF2": 823.0, "r²SCAN+rVV10": 798.0, "optB88-vdW": 848.0}, {"member": "CoH(PF3)4", "note": "None up to 923 K in r²SCAN+rVV10 and RPBE. With shared crowding, none. Any metal from the precursor by itself grows at this compound face's rates, though it would soon cover the face, so such growth may be false.", "rev-vdW-DF2": 873.0}]}, {"quantity": "the lowest temperature at which one dose of the precursor by itself leaves a C atom a nm² in broken ligands, in K", "methods_and_checks": ["Our own mean-field simulations of thermal ALD on one face of the film, every 25 °C from 50 to 650 °C, with rate constants from plane-wave DFT: rev-vdW-DF2's structures and vibrations, and each functional's single points. Doses are 10 Pa of the precursor for 2 s and 100 Pa of each co-reactant for 10 s. optB88-vdW is close kin to rev-vdW-DF2, and RPBE has no dispersion, which can give a molecule a false barrier to landing. The model has only the film's own surface and buries free carbon only where a quantity says so, so it can miss the decomposition that ends a real window. It assumes that by-products never return, so that an uphill cycle can run, that a dose of Si or B limits itself, and that just one layer of a compound film can react in a cycle, and mixes freely. It also assumes that H and a co-reactant's own species don't crowd the precursor's, though in DFT's layers they do. Many windows rest on that, so a note gives rev-vdW-DF2's value with shared crowding where it differs. Each cycle has its own list of steps, whose choice can change a carbon-bearing precursor's growth hundreds of times, and decide whether there is any. A full layer can jam, since a step's products need their whole size in it, which can give a false lack of growth. Growth can be very sensitive to those sizes: making one residue 7% smaller cut one cycle's a hundredfold, and giving fragments that differ only in H their own sizes, in place of one, moved some onsets by over 200 K, in several functionals alike. Growth counts as the film's where it's near its composition, the precursor doesn't go on depositing with its residues, and no one foreign solid stays favoured, with over one atom a nm² of its foreign elements on the face, through all the doses (in unlimited growth, the precursor's) of the last cycle, or of most of the last ones where they swing. One usually is after some dose, so a real film may be impure. Growth doesn't count as self-limited where a longer dose of the precursor, or of a co-reactant with Al or Zn, was found to raise the deposit steeply, to several layers. All four functionals put every checked deposition from a halide, a carbonyl or RuO4 too far uphill, by about half of its enthalpy's mean size, so a lack of growth, or etching, may be false even where they agree. This model missed our pass mark against published processes (70% of each outcome right, and temperatures within 50 K, better than guessing their median and 75% in order). So did an earlier version, whose cases guided its changes. It ran at its own doses, on flat faces, and is fitted to no case, but wasn't built blind to any. Growth counted, self-limited or not, at any temperature that the paper tried, unless one foreign solid stayed favoured. The figures are rev-vdW-DF2's. Its new cases are too few for a pass. Of 6 processes that grew the metal, it grew it in 3, but all of those are just old cases with one more dose. In 6 that grew an oxide or a nitride, it grew no metal, but nothing else either. For 7 precursors, its temperatures of decomposition were a mean 219 K from the published ones (42% of the absolute temperature; +162 K with its sign), or 120 K (23%; +40 K) if their carbon can become graphite, against 85 K for guessing their median. Many of the published ones are only upper bounds, and one is disputed. On the old cases, which are no test of the changes, it grew the metal in 19 of the 24 that did (RPBE in 4, and rev-vdW-DF2 in 2 if every adsorbate crowds every other), and wrongly in 3 of the 11 that didn't. It was off by 78 K (16%; +58 K) in 18 lowest reported temperatures of growth, against 47 K for guessing, and by 267 K (50%; +255 K) in 8 of decomposition, or 126 K (24%; +37 K) with graphite, against 86 K. Temperatures outside 50 to 650 °C count as those ends, and without graphite 9 of the 15 precursors didn't decompose below 650 °C. Most of the processes that grew the metal burn the ligands of Ru, Rh or Ir, and none confirms the model's growth from a chloride, or of a silicide or an aluminide. The model also missed our pass mark on published processes for Co, Cu, Ni, Pt, W and four nitrides, with no silicide or aluminide among them. They were listed beforehand, but the model was then changed after runs on closely related cycles, and a few weren't calculated. In rev-vdW-DF2 it grew the metal in 13 of 15 that did (7 if every adsorbate crowds every other, and 4 in RPBE), though two of those were only a Cu precursor's own decomposition. The count stayed at 13 until more of nitrogen's steps were added, which made it 14, but that came after these results had been seen, so the gain is no test. It grew the metal in just 2 of 12 more that had been set aside as poorer tests. It grew a conducting nitride in 2 of 10 that did, and only from 450 °C. Of 28 that gave an oxide, another nitride or nothing, it wrongly grew the conductor in 11 (4 with that crowding), and nothing in 14. With O₂ or O₃ as the only co-reactant, all 12 processes of Co, Cu, Ni and W really gave oxides, but it gave the metal in 7. It was off by a mean 122 K (23% of the absolute temperature; +89 K with its sign) in 11 lowest reported temperatures of growth, most of all on the nitrides, against 79 K for guessing their median. In 11 temperatures of decomposition, many only bounds and none on Cu or Ni, it was off by 264 K (51%; +264 K), or 135 K (26%; +84 K) with graphite, against 66 K. Those figures count as 650 °C the 2 that didn't grow below that, and the 7 that didn't decompose (1 with graphite)."], "members": [{"member": "Co(CH2CHCH2)(CO)3", "note": "None up to 923 K in RPBE. Perhaps lower in rev-vdW-DF2, r²SCAN+rVV10 and optB88-vdW. Any metal from the precursor by itself grows at this compound face's rates, though it would soon cover the face, so such growth may be false. The precursor's carbon has no sink in the model's main runs, so any that stays shuts the face, and limits the growth by assumption. A lack of deposition by the precursor alone, or a window's upper end, is therefore no sign that it's stable. In the other limit, if its carbon can also become graphite with no barrier, which may be too easy, the precursor alone first goes on depositing at 250 °C in rev-vdW-DF2. Only bare C atoms and chains become graphite, so any other fragments can jam the face, and delay that by over 100 K.", "rev-vdW-DF2": 323.0, "optB88-vdW": 323.0}, {"member": "Co(CO)3(NO)", "note": "None up to 923 K in rev-vdW-DF2, r²SCAN+rVV10, optB88-vdW and RPBE. The precursor's carbon has no sink in the model's main runs, so any that stays shuts the face, and limits the growth by assumption. A lack of deposition by the precursor alone, or a window's upper end, is therefore no sign that it's stable. In the other limit, if its carbon can also become graphite with no barrier, which may be too easy, the precursor alone still stops up to 650 °C in rev-vdW-DF2. Other residues, or fragments that don't reach bare C, can still shut the face, so that is no sign of stability either. Near or below the simulated amounts of O*, DFT's layers rebuild the face or react, so their saturation is unsure, and a real face may go on reacting."}, {"member": "Co(EtCp)2", "note": "None up to 923 K in RPBE. Any metal from the precursor by itself grows at this compound face's rates, though it would soon cover the face, so such growth may be false. The precursor's carbon has no sink in the model's main runs, so any that stays shuts the face, and limits the growth by assumption. A lack of deposition by the precursor alone, or a window's upper end, is therefore no sign that it's stable. In the other limit, if its carbon can also become graphite with no barrier, which may be too easy, the precursor alone first goes on depositing at 350 °C in rev-vdW-DF2. Only bare C atoms and chains become graphite, so any other fragments can jam the face, and delay that by over 100 K.", "rev-vdW-DF2": 398.0, "optB88-vdW": 423.0}, {"member": "Co(Me-amd)2", "note": "Perhaps lower in rev-vdW-DF2, r²SCAN+rVV10, optB88-vdW and RPBE. With shared crowding, 398 K. Any metal from the precursor by itself grows at this compound face's rates, though it would soon cover the face, so such growth may be false. As the precursor lands, a ligand already lets go of much of its hold on the metal, so its binding includes that, and its first barriers aren't those of the whole molecule. Whether a search finds such a form is partly chance, and can make similar precursors' binding differ by over 2 eV. The precursor's carbon has no sink in the model's main runs, so any that stays shuts the face, and limits the growth by assumption. A lack of deposition by the precursor alone, or a window's upper end, is therefore no sign that it's stable. In the other limit, if its carbon can also become graphite with no barrier, which may be too easy, the precursor alone first goes on depositing at 250 °C in rev-vdW-DF2. Only bare C atoms and chains become graphite, so any other fragments can jam the face, and delay that by over 100 K. Each functional takes free Co(Me-amd)2 at its own lowest spin, with 1 unpaired electron in rev-vdW-DF2, but 3 in r²SCAN+rVV10. On the face they all began from rev-vdW-DF2's spin, so one that favours another may bind it too weakly, by up to several tenths of an eV.", "rev-vdW-DF2": 323.0, "optB88-vdW": 323.0, "RPBE": 323.0}, {"member": "Co(acac)2", "note": "None up to 923 K in RPBE. Perhaps lower in rev-vdW-DF2, r²SCAN+rVV10 and optB88-vdW. Any metal from the precursor by itself grows at this compound face's rates, though it would soon cover the face, so such growth may be false. The precursor's carbon has no sink in the model's main runs, so any that stays shuts the face, and limits the growth by assumption. A lack of deposition by the precursor alone, or a window's upper end, is therefore no sign that it's stable. In the other limit, if its carbon can also become graphite with no barrier, which may be too easy, the precursor alone still stops up to 650 °C in rev-vdW-DF2. Other residues, or fragments that don't reach bare C, can still shut the face, so that is no sign of stability either. Each functional takes free Co(acac)2 at its own lowest spin, with 1 unpaired electron in rev-vdW-DF2, but 3 in r²SCAN+rVV10. On the face they all began from rev-vdW-DF2's spin, so one that favours another may bind it too weakly, by up to several tenths of an eV. Near or below the simulated amounts of O*, DFT's layers rebuild the face or react, so their saturation is unsure, and a real face may go on reacting.", "rev-vdW-DF2": 323.0, "optB88-vdW": 323.0}, {"member": "Co(acac)3", "note": "None up to 923 K in RPBE. Perhaps lower in rev-vdW-DF2, r²SCAN+rVV10 and optB88-vdW. Any metal from the precursor by itself grows at this compound face's rates, though it would soon cover the face, so such growth may be false. The precursor's carbon has no sink in the model's main runs, so any that stays shuts the face, and limits the growth by assumption. A lack of deposition by the precursor alone, or a window's upper end, is therefore no sign that it's stable. In the other limit, if its carbon can also become graphite with no barrier, which may be too easy, the precursor alone still stops up to 650 °C in rev-vdW-DF2. Other residues, or fragments that don't reach bare C, can still shut the face, so that is no sign of stability either. Near or below the simulated amounts of O*, DFT's layers rebuild the face or react, so their saturation is unsure, and a real face may go on reacting.", "rev-vdW-DF2": 323.0, "optB88-vdW": 323.0}, {"member": "Co(iPr-amd)2", "note": "None up to 923 K in RPBE. Perhaps lower in rev-vdW-DF2, r²SCAN+rVV10 and optB88-vdW. Any metal from the precursor by itself grows at this compound face's rates, though it would soon cover the face, so such growth may be false. As the precursor lands, a ligand already lets go of much of its hold on the metal, so its binding includes that, and its first barriers aren't those of the whole molecule. Whether a search finds such a form is partly chance, and can make similar precursors' binding differ by over 2 eV. The precursor's carbon has no sink in the model's main runs, so any that stays shuts the face, and limits the growth by assumption. A lack of deposition by the precursor alone, or a window's upper end, is therefore no sign that it's stable. In the other limit, if its carbon can also become graphite with no barrier, which may be too easy, the precursor alone first goes on depositing at 250 °C in rev-vdW-DF2. Only bare C atoms and chains become graphite, so any other fragments can jam the face, and delay that by over 100 K. Each functional takes free Co(iPr-amd)2 at its own lowest spin, with 1 unpaired electron in rev-vdW-DF2, but 3 in r²SCAN+rVV10 and 3 in RPBE. On the face they all began from rev-vdW-DF2's spin, so one that favours another may bind it too weakly, by up to several tenths of an eV. Near or below the simulated amounts of N*, DFT's layers rebuild the face or react, so their saturation is unsure, and a real face may go on reacting.", "rev-vdW-DF2": 323.0, "optB88-vdW": 323.0}, {"member": "Co(iPr-dad)2", "note": "None up to 923 K in RPBE. Perhaps lower in rev-vdW-DF2, r²SCAN+rVV10 and optB88-vdW. Any metal from the precursor by itself grows at this compound face's rates, though it would soon cover the face, so such growth may be false. The precursor's carbon has no sink in the model's main runs, so any that stays shuts the face, and limits the growth by assumption. A lack of deposition by the precursor alone, or a window's upper end, is therefore no sign that it's stable. In the other limit, if its carbon can also become graphite with no barrier, which may be too easy, the precursor alone still stops up to 650 °C in rev-vdW-DF2. Other residues, or fragments that don't reach bare C, can still shut the face, so that is no sign of stability either.", "rev-vdW-DF2": 323.0, "optB88-vdW": 323.0}, {"member": "Co(tmeda)Cl2", "note": "None up to 923 K in r²SCAN+rVV10 and RPBE. With shared crowding, 773 K. Any metal from the precursor by itself grows at this compound face's rates, though it would soon cover the face, so such growth may be false. As the precursor lands, a ligand already lets go of much of its hold on the metal, so its binding includes that, and its first barriers aren't those of the whole molecule. Whether a search finds such a form is partly chance, and can make similar precursors' binding differ by over 2 eV. The precursor's carbon has no sink in the model's main runs, so any that stays shuts the face, and limits the growth by assumption. A lack of deposition by the precursor alone, or a window's upper end, is therefore no sign that it's stable. In the other limit, if its carbon can also become graphite with no barrier, which may be too easy, the precursor alone first goes on depositing at 450 °C in rev-vdW-DF2. Only bare C atoms and chains become graphite, so any other fragments can jam the face, and delay that by over 100 K. Near or below the simulated amounts of Cl*, DFT's layers rebuild the face or react, so their saturation is unsure, and a real face may go on reacting.", "rev-vdW-DF2": 748.0, "optB88-vdW": 823.0}, {"member": "Co2(CO)8", "note": "None up to 923 K in rev-vdW-DF2, r²SCAN+rVV10, optB88-vdW and RPBE. Any metal from the precursor by itself grows at this compound face's rates, though it would soon cover the face, so such growth may be false. The precursor's carbon has no sink in the model's main runs, so any that stays shuts the face, and limits the growth by assumption. A lack of deposition by the precursor alone, or a window's upper end, is therefore no sign that it's stable. In the other limit, if its carbon can also become graphite with no barrier, which may be too easy, the precursor alone first goes on depositing at 275 °C in rev-vdW-DF2. Only bare C atoms and chains become graphite, so any other fragments can jam the face, and delay that by over 100 K."}, {"member": "CoCp(CO)2", "note": "None up to 923 K in RPBE. Perhaps lower in rev-vdW-DF2, r²SCAN+rVV10 and optB88-vdW. Any metal from the precursor by itself grows at this compound face's rates, though it would soon cover the face, so such growth may be false. The precursor's carbon has no sink in the model's main runs, so any that stays shuts the face, and limits the growth by assumption. A lack of deposition by the precursor alone, or a window's upper end, is therefore no sign that it's stable. In the other limit, if its carbon can also become graphite with no barrier, which may be too easy, the precursor alone first goes on depositing at 375 °C in rev-vdW-DF2. Only bare C atoms and chains become graphite, so any other fragments can jam the face, and delay that by over 100 K.", "rev-vdW-DF2": 323.0, "optB88-vdW": 323.0}]}, {"quantity": "the lowest temperature at which the precursor by itself goes on depositing if its carbon can also become graphite with no barrier, in K", "methods_and_checks": ["Our own mean-field simulations of thermal ALD on one face of the film, every 25 °C from 50 to 650 °C, with rate constants from plane-wave DFT: rev-vdW-DF2's structures and vibrations, and each functional's single points. Doses are 10 Pa of the precursor for 2 s and 100 Pa of each co-reactant for 10 s. optB88-vdW is close kin to rev-vdW-DF2, and RPBE has no dispersion, which can give a molecule a false barrier to landing. The model has only the film's own surface and buries free carbon only where a quantity says so, so it can miss the decomposition that ends a real window. It assumes that by-products never return, so that an uphill cycle can run, that a dose of Si or B limits itself, and that just one layer of a compound film can react in a cycle, and mixes freely. It also assumes that H and a co-reactant's own species don't crowd the precursor's, though in DFT's layers they do. Many windows rest on that, so a note gives rev-vdW-DF2's value with shared crowding where it differs. Each cycle has its own list of steps, whose choice can change a carbon-bearing precursor's growth hundreds of times, and decide whether there is any. A full layer can jam, since a step's products need their whole size in it, which can give a false lack of growth. Growth can be very sensitive to those sizes: making one residue 7% smaller cut one cycle's a hundredfold, and giving fragments that differ only in H their own sizes, in place of one, moved some onsets by over 200 K, in several functionals alike. Growth counts as the film's where it's near its composition, the precursor doesn't go on depositing with its residues, and no one foreign solid stays favoured, with over one atom a nm² of its foreign elements on the face, through all the doses (in unlimited growth, the precursor's) of the last cycle, or of most of the last ones where they swing. One usually is after some dose, so a real film may be impure. Growth doesn't count as self-limited where a longer dose of the precursor, or of a co-reactant with Al or Zn, was found to raise the deposit steeply, to several layers. All four functionals put every checked deposition from a halide, a carbonyl or RuO4 too far uphill, by about half of its enthalpy's mean size, so a lack of growth, or etching, may be false even where they agree. This model missed our pass mark against published processes (70% of each outcome right, and temperatures within 50 K, better than guessing their median and 75% in order). So did an earlier version, whose cases guided its changes. It ran at its own doses, on flat faces, and is fitted to no case, but wasn't built blind to any. Growth counted, self-limited or not, at any temperature that the paper tried, unless one foreign solid stayed favoured. The figures are rev-vdW-DF2's. Its new cases are too few for a pass. Of 6 processes that grew the metal, it grew it in 3, but all of those are just old cases with one more dose. In 6 that grew an oxide or a nitride, it grew no metal, but nothing else either. For 7 precursors, its temperatures of decomposition were a mean 219 K from the published ones (42% of the absolute temperature; +162 K with its sign), or 120 K (23%; +40 K) if their carbon can become graphite, against 85 K for guessing their median. Many of the published ones are only upper bounds, and one is disputed. On the old cases, which are no test of the changes, it grew the metal in 19 of the 24 that did (RPBE in 4, and rev-vdW-DF2 in 2 if every adsorbate crowds every other), and wrongly in 3 of the 11 that didn't. It was off by 78 K (16%; +58 K) in 18 lowest reported temperatures of growth, against 47 K for guessing, and by 267 K (50%; +255 K) in 8 of decomposition, or 126 K (24%; +37 K) with graphite, against 86 K. Temperatures outside 50 to 650 °C count as those ends, and without graphite 9 of the 15 precursors didn't decompose below 650 °C. Most of the processes that grew the metal burn the ligands of Ru, Rh or Ir, and none confirms the model's growth from a chloride, or of a silicide or an aluminide. The model also missed our pass mark on published processes for Co, Cu, Ni, Pt, W and four nitrides, with no silicide or aluminide among them. They were listed beforehand, but the model was then changed after runs on closely related cycles, and a few weren't calculated. In rev-vdW-DF2 it grew the metal in 13 of 15 that did (7 if every adsorbate crowds every other, and 4 in RPBE), though two of those were only a Cu precursor's own decomposition. The count stayed at 13 until more of nitrogen's steps were added, which made it 14, but that came after these results had been seen, so the gain is no test. It grew the metal in just 2 of 12 more that had been set aside as poorer tests. It grew a conducting nitride in 2 of 10 that did, and only from 450 °C. Of 28 that gave an oxide, another nitride or nothing, it wrongly grew the conductor in 11 (4 with that crowding), and nothing in 14. With O₂ or O₃ as the only co-reactant, all 12 processes of Co, Cu, Ni and W really gave oxides, but it gave the metal in 7. It was off by a mean 122 K (23% of the absolute temperature; +89 K with its sign) in 11 lowest reported temperatures of growth, most of all on the nitrides, against 79 K for guessing their median. In 11 temperatures of decomposition, many only bounds and none on Cu or Ni, it was off by 264 K (51%; +264 K), or 135 K (26%; +84 K) with graphite, against 66 K. Those figures count as 650 °C the 2 that didn't grow below that, and the 7 that didn't decompose (1 with graphite)."], "members": [{"member": "Co(CH2CHCH2)(CO)3", "note": "No temperature can be given in RPBE. With shared crowding, 548 K. Any metal from the precursor by itself grows at this compound face's rates, though it would soon cover the face, so such growth may be false. The precursor's carbon has no sink in the model's main runs, so any that stays shuts the face, and limits the growth by assumption. A lack of deposition by the precursor alone, or a window's upper end, is therefore no sign that it's stable. In the other limit, if its carbon can also become graphite with no barrier, which may be too easy, the precursor alone first goes on depositing at 250 °C in rev-vdW-DF2. Only bare C atoms and chains become graphite, so any other fragments can jam the face, and delay that by over 100 K.", "rev-vdW-DF2": 523.0, "r²SCAN+rVV10": 498.0, "optB88-vdW": 573.0}, {"member": "Co(CO)3(NO)", "note": "No temperature can be given in rev-vdW-DF2, r²SCAN+rVV10, optB88-vdW and RPBE. The precursor's carbon has no sink in the model's main runs, so any that stays shuts the face, and limits the growth by assumption. A lack of deposition by the precursor alone, or a window's upper end, is therefore no sign that it's stable. In the other limit, if its carbon can also become graphite with no barrier, which may be too easy, the precursor alone still stops up to 650 °C in rev-vdW-DF2. Other residues, or fragments that don't reach bare C, can still shut the face, so that is no sign of stability either. Near or below the simulated amounts of O*, DFT's layers rebuild the face or react, so their saturation is unsure, and a real face may go on reacting."}, {"member": "Co(EtCp)2", "note": "No temperature can be given in RPBE. With shared crowding, none. Any metal from the precursor by itself grows at this compound face's rates, though it would soon cover the face, so such growth may be false. The precursor's carbon has no sink in the model's main runs, so any that stays shuts the face, and limits the growth by assumption. A lack of deposition by the precursor alone, or a window's upper end, is therefore no sign that it's stable. In the other limit, if its carbon can also become graphite with no barrier, which may be too easy, the precursor alone first goes on depositing at 350 °C in rev-vdW-DF2. Only bare C atoms and chains become graphite, so any other fragments can jam the face, and delay that by over 100 K.", "rev-vdW-DF2": 623.0, "r²SCAN+rVV10": 623.0, "optB88-vdW": 573.0}, {"member": "Co(Me-amd)2", "note": "With shared crowding, 573 K. Any metal from the precursor by itself grows at this compound face's rates, though it would soon cover the face, so such growth may be false. As the precursor lands, a ligand already lets go of much of its hold on the metal, so its binding includes that, and its first barriers aren't those of the whole molecule. Whether a search finds such a form is partly chance, and can make similar precursors' binding differ by over 2 eV. The precursor's carbon has no sink in the model's main runs, so any that stays shuts the face, and limits the growth by assumption. A lack of deposition by the precursor alone, or a window's upper end, is therefore no sign that it's stable. In the other limit, if its carbon can also become graphite with no barrier, which may be too easy, the precursor alone first goes on depositing at 250 °C in rev-vdW-DF2. Only bare C atoms and chains become graphite, so any other fragments can jam the face, and delay that by over 100 K. Each functional takes free Co(Me-amd)2 at its own lowest spin, with 1 unpaired electron in rev-vdW-DF2, but 3 in r²SCAN+rVV10. On the face they all began from rev-vdW-DF2's spin, so one that favours another may bind it too weakly, by up to several tenths of an eV.", "rev-vdW-DF2": 523.0, "r²SCAN+rVV10": 448.0, "optB88-vdW": 548.0, "RPBE": 748.0}, {"member": "Co(acac)2", "note": "No temperature can be given in rev-vdW-DF2, r²SCAN+rVV10, optB88-vdW and RPBE. With shared crowding, 798 K. Any metal from the precursor by itself grows at this compound face's rates, though it would soon cover the face, so such growth may be false. The precursor's carbon has no sink in the model's main runs, so any that stays shuts the face, and limits the growth by assumption. A lack of deposition by the precursor alone, or a window's upper end, is therefore no sign that it's stable. In the other limit, if its carbon can also become graphite with no barrier, which may be too easy, the precursor alone still stops up to 650 °C in rev-vdW-DF2. Other residues, or fragments that don't reach bare C, can still shut the face, so that is no sign of stability either. Each functional takes free Co(acac)2 at its own lowest spin, with 1 unpaired electron in rev-vdW-DF2, but 3 in r²SCAN+rVV10. On the face they all began from rev-vdW-DF2's spin, so one that favours another may bind it too weakly, by up to several tenths of an eV. Near or below the simulated amounts of O*, DFT's layers rebuild the face or react, so their saturation is unsure, and a real face may go on reacting."}, {"member": "Co(acac)3", "note": "No temperature can be given in rev-vdW-DF2, r²SCAN+rVV10, optB88-vdW and RPBE. Any metal from the precursor by itself grows at this compound face's rates, though it would soon cover the face, so such growth may be false. The precursor's carbon has no sink in the model's main runs, so any that stays shuts the face, and limits the growth by assumption. A lack of deposition by the precursor alone, or a window's upper end, is therefore no sign that it's stable. In the other limit, if its carbon can also become graphite with no barrier, which may be too easy, the precursor alone still stops up to 650 °C in rev-vdW-DF2. Other residues, or fragments that don't reach bare C, can still shut the face, so that is no sign of stability either. Near or below the simulated amounts of O*, DFT's layers rebuild the face or react, so their saturation is unsure, and a real face may go on reacting."}, {"member": "Co(iPr-amd)2", "note": "No temperature can be given in RPBE. Any metal from the precursor by itself grows at this compound face's rates, though it would soon cover the face, so such growth may be false. As the precursor lands, a ligand already lets go of much of its hold on the metal, so its binding includes that, and its first barriers aren't those of the whole molecule. Whether a search finds such a form is partly chance, and can make similar precursors' binding differ by over 2 eV. The precursor's carbon has no sink in the model's main runs, so any that stays shuts the face, and limits the growth by assumption. A lack of deposition by the precursor alone, or a window's upper end, is therefore no sign that it's stable. In the other limit, if its carbon can also become graphite with no barrier, which may be too easy, the precursor alone first goes on depositing at 250 °C in rev-vdW-DF2. Only bare C atoms and chains become graphite, so any other fragments can jam the face, and delay that by over 100 K. Each functional takes free Co(iPr-amd)2 at its own lowest spin, with 1 unpaired electron in rev-vdW-DF2, but 3 in r²SCAN+rVV10 and 3 in RPBE. On the face they all began from rev-vdW-DF2's spin, so one that favours another may bind it too weakly, by up to several tenths of an eV. Near or below the simulated amounts of N*, DFT's layers rebuild the face or react, so their saturation is unsure, and a real face may go on reacting.", "rev-vdW-DF2": 523.0, "optB88-vdW": 548.0}, {"member": "Co(iPr-dad)2", "note": "No temperature can be given in rev-vdW-DF2, r²SCAN+rVV10 and RPBE. Any metal from the precursor by itself grows at this compound face's rates, though it would soon cover the face, so such growth may be false. The precursor's carbon has no sink in the model's main runs, so any that stays shuts the face, and limits the growth by assumption. A lack of deposition by the precursor alone, or a window's upper end, is therefore no sign that it's stable. In the other limit, if its carbon can also become graphite with no barrier, which may be too easy, the precursor alone still stops up to 650 °C in rev-vdW-DF2. Other residues, or fragments that don't reach bare C, can still shut the face, so that is no sign of stability either.", "optB88-vdW": 873.0}, {"member": "Co(tmeda)Cl2", "note": "Any metal from the precursor by itself grows at this compound face's rates, though it would soon cover the face, so such growth may be false. As the precursor lands, a ligand already lets go of much of its hold on the metal, so its binding includes that, and its first barriers aren't those of the whole molecule. Whether a search finds such a form is partly chance, and can make similar precursors' binding differ by over 2 eV. The precursor's carbon has no sink in the model's main runs, so any that stays shuts the face, and limits the growth by assumption. A lack of deposition by the precursor alone, or a window's upper end, is therefore no sign that it's stable. In the other limit, if its carbon can also become graphite with no barrier, which may be too easy, the precursor alone first goes on depositing at 450 °C in rev-vdW-DF2. Only bare C atoms and chains become graphite, so any other fragments can jam the face, and delay that by over 100 K. Near or below the simulated amounts of Cl*, DFT's layers rebuild the face or react, so their saturation is unsure, and a real face may go on reacting.", "r²SCAN+rVV10": 748.0, "optB88-vdW": 773.0, "RPBE": 798.0}, {"member": "Co2(CO)8", "note": "Any metal from the precursor by itself grows at this compound face's rates, though it would soon cover the face, so such growth may be false. The precursor's carbon has no sink in the model's main runs, so any that stays shuts the face, and limits the growth by assumption. A lack of deposition by the precursor alone, or a window's upper end, is therefore no sign that it's stable. In the other limit, if its carbon can also become graphite with no barrier, which may be too easy, the precursor alone first goes on depositing at 275 °C in rev-vdW-DF2. Only bare C atoms and chains become graphite, so any other fragments can jam the face, and delay that by over 100 K.", "rev-vdW-DF2": 548.0, "r²SCAN+rVV10": 473.0, "optB88-vdW": 548.0, "RPBE": 548.0}, {"member": "CoCp(CO)2", "note": "No temperature can be given in RPBE. With shared crowding, 673 K. Any metal from the precursor by itself grows at this compound face's rates, though it would soon cover the face, so such growth may be false. The precursor's carbon has no sink in the model's main runs, so any that stays shuts the face, and limits the growth by assumption. A lack of deposition by the precursor alone, or a window's upper end, is therefore no sign that it's stable. In the other limit, if its carbon can also become graphite with no barrier, which may be too easy, the precursor alone first goes on depositing at 375 °C in rev-vdW-DF2. Only bare C atoms and chains become graphite, so any other fragments can jam the face, and delay that by over 100 K.", "rev-vdW-DF2": 648.0, "r²SCAN+rVV10": 623.0, "optB88-vdW": 623.0}]}, {"quantity": "the width of the film's window of self-limited growth up to 400 °C, in K (25 for each temperature in it)", "methods_and_checks": ["Our own mean-field simulations of thermal ALD on one face of the film, every 25 °C from 50 to 650 °C, with rate constants from plane-wave DFT: rev-vdW-DF2's structures and vibrations, and each functional's single points. Doses are 10 Pa of the precursor for 2 s and 100 Pa of each co-reactant for 10 s. optB88-vdW is close kin to rev-vdW-DF2, and RPBE has no dispersion, which can give a molecule a false barrier to landing. The model has only the film's own surface and buries free carbon only where a quantity says so, so it can miss the decomposition that ends a real window. It assumes that by-products never return, so that an uphill cycle can run, that a dose of Si or B limits itself, and that just one layer of a compound film can react in a cycle, and mixes freely. It also assumes that H and a co-reactant's own species don't crowd the precursor's, though in DFT's layers they do. Many windows rest on that, so a note gives rev-vdW-DF2's value with shared crowding where it differs. Each cycle has its own list of steps, whose choice can change a carbon-bearing precursor's growth hundreds of times, and decide whether there is any. A full layer can jam, since a step's products need their whole size in it, which can give a false lack of growth. Growth can be very sensitive to those sizes: making one residue 7% smaller cut one cycle's a hundredfold, and giving fragments that differ only in H their own sizes, in place of one, moved some onsets by over 200 K, in several functionals alike. Growth counts as the film's where it's near its composition, the precursor doesn't go on depositing with its residues, and no one foreign solid stays favoured, with over one atom a nm² of its foreign elements on the face, through all the doses (in unlimited growth, the precursor's) of the last cycle, or of most of the last ones where they swing. One usually is after some dose, so a real film may be impure. Growth doesn't count as self-limited where a longer dose of the precursor, or of a co-reactant with Al or Zn, was found to raise the deposit steeply, to several layers. All four functionals put every checked deposition from a halide, a carbonyl or RuO4 too far uphill, by about half of its enthalpy's mean size, so a lack of growth, or etching, may be false even where they agree. This model missed our pass mark against published processes (70% of each outcome right, and temperatures within 50 K, better than guessing their median and 75% in order). So did an earlier version, whose cases guided its changes. It ran at its own doses, on flat faces, and is fitted to no case, but wasn't built blind to any. Growth counted, self-limited or not, at any temperature that the paper tried, unless one foreign solid stayed favoured. The figures are rev-vdW-DF2's. Its new cases are too few for a pass. Of 6 processes that grew the metal, it grew it in 3, but all of those are just old cases with one more dose. In 6 that grew an oxide or a nitride, it grew no metal, but nothing else either. For 7 precursors, its temperatures of decomposition were a mean 219 K from the published ones (42% of the absolute temperature; +162 K with its sign), or 120 K (23%; +40 K) if their carbon can become graphite, against 85 K for guessing their median. Many of the published ones are only upper bounds, and one is disputed. On the old cases, which are no test of the changes, it grew the metal in 19 of the 24 that did (RPBE in 4, and rev-vdW-DF2 in 2 if every adsorbate crowds every other), and wrongly in 3 of the 11 that didn't. It was off by 78 K (16%; +58 K) in 18 lowest reported temperatures of growth, against 47 K for guessing, and by 267 K (50%; +255 K) in 8 of decomposition, or 126 K (24%; +37 K) with graphite, against 86 K. Temperatures outside 50 to 650 °C count as those ends, and without graphite 9 of the 15 precursors didn't decompose below 650 °C. Most of the processes that grew the metal burn the ligands of Ru, Rh or Ir, and none confirms the model's growth from a chloride, or of a silicide or an aluminide. The model also missed our pass mark on published processes for Co, Cu, Ni, Pt, W and four nitrides, with no silicide or aluminide among them. They were listed beforehand, but the model was then changed after runs on closely related cycles, and a few weren't calculated. In rev-vdW-DF2 it grew the metal in 13 of 15 that did (7 if every adsorbate crowds every other, and 4 in RPBE), though two of those were only a Cu precursor's own decomposition. The count stayed at 13 until more of nitrogen's steps were added, which made it 14, but that came after these results had been seen, so the gain is no test. It grew the metal in just 2 of 12 more that had been set aside as poorer tests. It grew a conducting nitride in 2 of 10 that did, and only from 450 °C. Of 28 that gave an oxide, another nitride or nothing, it wrongly grew the conductor in 11 (4 with that crowding), and nothing in 14. With O₂ or O₃ as the only co-reactant, all 12 processes of Co, Cu, Ni and W really gave oxides, but it gave the metal in 7. It was off by a mean 122 K (23% of the absolute temperature; +89 K with its sign) in 11 lowest reported temperatures of growth, most of all on the nitrides, against 79 K for guessing their median. In 11 temperatures of decomposition, many only bounds and none on Cu or Ni, it was off by 264 K (51%; +264 K), or 135 K (26%; +84 K) with graphite, against 66 K. Those figures count as 650 °C the 2 that didn't grow below that, and the 7 that didn't decompose (1 with graphite)."], "members": [{"member": "Co(CH2CHCH2)(CO)3", "note": "Any metal from the precursor by itself grows at this compound face's rates, though it would soon cover the face, so such growth may be false. The precursor's carbon has no sink in the model's main runs, so any that stays shuts the face, and limits the growth by assumption. A lack of deposition by the precursor alone, or a window's upper end, is therefore no sign that it's stable. In the other limit, if its carbon can also become graphite with no barrier, which may be too easy, the precursor alone first goes on depositing at 250 °C in rev-vdW-DF2. Only bare C atoms and chains become graphite, so any other fragments can jam the face, and delay that by over 100 K. In rev-vdW-DF2 at 400 °C a dose converts or removes nearly all of the main solid in the one layer within reach, so with a deeper reach it might go on. Near or below the simulated amounts of Cl*, DFT's layers rebuild the face or react, so their saturation is unsure, and a real face may go on reacting.", "rev-vdW-DF2": 0.0, "r²SCAN+rVV10": 0.0, "optB88-vdW": 0.0, "RPBE": 0.0}, {"member": "Co(CO)3(NO)", "note": "The precursor's carbon has no sink in the model's main runs, so any that stays shuts the face, and limits the growth by assumption. A lack of deposition by the precursor alone, or a window's upper end, is therefore no sign that it's stable. In the other limit, if its carbon can also become graphite with no barrier, which may be too easy, the precursor alone still stops up to 650 °C in rev-vdW-DF2. Other residues, or fragments that don't reach bare C, can still shut the face, so that is no sign of stability either. Near or below the simulated amounts of O*, DFT's layers rebuild the face or react, so their saturation is unsure, and a real face may go on reacting.", "rev-vdW-DF2": 0.0, "r²SCAN+rVV10": 0.0, "optB88-vdW": 0.0, "RPBE": 0.0}, {"member": "Co(EtCp)2", "note": "Any metal from the precursor by itself grows at this compound face's rates, though it would soon cover the face, so such growth may be false. The precursor's carbon has no sink in the model's main runs, so any that stays shuts the face, and limits the growth by assumption. A lack of deposition by the precursor alone, or a window's upper end, is therefore no sign that it's stable. In the other limit, if its carbon can also become graphite with no barrier, which may be too easy, the precursor alone first goes on depositing at 350 °C in rev-vdW-DF2. Only bare C atoms and chains become graphite, so any other fragments can jam the face, and delay that by over 100 K. ", "rev-vdW-DF2": 0.0, "r²SCAN+rVV10": 0.0, "optB88-vdW": 0.0, "RPBE": 0.0}, {"member": "Co(Me-amd)2", "note": "Any metal from the precursor by itself grows at this compound face's rates, though it would soon cover the face, so such growth may be false. As the precursor lands, a ligand already lets go of much of its hold on the metal, so its binding includes that, and its first barriers aren't those of the whole molecule. Whether a search finds such a form is partly chance, and can make similar precursors' binding differ by over 2 eV. The precursor's carbon has no sink in the model's main runs, so any that stays shuts the face, and limits the growth by assumption. A lack of deposition by the precursor alone, or a window's upper end, is therefore no sign that it's stable. In the other limit, if its carbon can also become graphite with no barrier, which may be too easy, the precursor alone first goes on depositing at 250 °C in rev-vdW-DF2. Only bare C atoms and chains become graphite, so any other fragments can jam the face, and delay that by over 100 K. Each functional takes free Co(Me-amd)2 at its own lowest spin, with 1 unpaired electron in rev-vdW-DF2, but 3 in r²SCAN+rVV10. On the face they all began from rev-vdW-DF2's spin, so one that favours another may bind it too weakly, by up to several tenths of an eV. Near or below the simulated amounts of Cl*, DFT's layers rebuild the face or react, so their saturation is unsure, and a real face may go on reacting.", "rev-vdW-DF2": 0.0, "r²SCAN+rVV10": 0.0, "optB88-vdW": 0.0, "RPBE": 0.0}, {"member": "Co(acac)2", "note": "Any metal from the precursor by itself grows at this compound face's rates, though it would soon cover the face, so such growth may be false. The precursor's carbon has no sink in the model's main runs, so any that stays shuts the face, and limits the growth by assumption. A lack of deposition by the precursor alone, or a window's upper end, is therefore no sign that it's stable. In the other limit, if its carbon can also become graphite with no barrier, which may be too easy, the precursor alone still stops up to 650 °C in rev-vdW-DF2. Other residues, or fragments that don't reach bare C, can still shut the face, so that is no sign of stability either. Each functional takes free Co(acac)2 at its own lowest spin, with 1 unpaired electron in rev-vdW-DF2, but 3 in r²SCAN+rVV10. On the face they all began from rev-vdW-DF2's spin, so one that favours another may bind it too weakly, by up to several tenths of an eV. Near or below the simulated amounts of O*, DFT's layers rebuild the face or react, so their saturation is unsure, and a real face may go on reacting.", "rev-vdW-DF2": 0.0, "r²SCAN+rVV10": 0.0, "optB88-vdW": 0.0, "RPBE": 0.0}, {"member": "Co(acac)3", "note": "Any metal from the precursor by itself grows at this compound face's rates, though it would soon cover the face, so such growth may be false. The precursor's carbon has no sink in the model's main runs, so any that stays shuts the face, and limits the growth by assumption. A lack of deposition by the precursor alone, or a window's upper end, is therefore no sign that it's stable. In the other limit, if its carbon can also become graphite with no barrier, which may be too easy, the precursor alone still stops up to 650 °C in rev-vdW-DF2. Other residues, or fragments that don't reach bare C, can still shut the face, so that is no sign of stability either. Near or below the simulated amounts of O*, DFT's layers rebuild the face or react, so their saturation is unsure, and a real face may go on reacting.", "rev-vdW-DF2": 0.0, "r²SCAN+rVV10": 0.0, "optB88-vdW": 0.0, "RPBE": 0.0}, {"member": "Co(iPr-amd)2", "note": "Any metal from the precursor by itself grows at this compound face's rates, though it would soon cover the face, so such growth may be false. As the precursor lands, a ligand already lets go of much of its hold on the metal, so its binding includes that, and its first barriers aren't those of the whole molecule. Whether a search finds such a form is partly chance, and can make similar precursors' binding differ by over 2 eV. The precursor's carbon has no sink in the model's main runs, so any that stays shuts the face, and limits the growth by assumption. A lack of deposition by the precursor alone, or a window's upper end, is therefore no sign that it's stable. In the other limit, if its carbon can also become graphite with no barrier, which may be too easy, the precursor alone first goes on depositing at 250 °C in rev-vdW-DF2. Only bare C atoms and chains become graphite, so any other fragments can jam the face, and delay that by over 100 K. Each functional takes free Co(iPr-amd)2 at its own lowest spin, with 1 unpaired electron in rev-vdW-DF2, but 3 in r²SCAN+rVV10 and 3 in RPBE. On the face they all began from rev-vdW-DF2's spin, so one that favours another may bind it too weakly, by up to several tenths of an eV. Growth counts as self-limited at 325 to 375 °C in rev-vdW-DF2; 325 to 500 °C in optB88-vdW, though it's unlimited at a lower temperature. Only thresholds tell the two apart, so it may still rise in step with the dose. Near or below the simulated amounts of N*, DFT's layers rebuild the face or react, so their saturation is unsure, and a real face may go on reacting.", "rev-vdW-DF2": 0.0, "r²SCAN+rVV10": 0.0, "optB88-vdW": 0.0, "RPBE": 0.0}, {"member": "Co(iPr-dad)2", "note": "Any metal from the precursor by itself grows at this compound face's rates, though it would soon cover the face, so such growth may be false. The precursor's carbon has no sink in the model's main runs, so any that stays shuts the face, and limits the growth by assumption. A lack of deposition by the precursor alone, or a window's upper end, is therefore no sign that it's stable. In the other limit, if its carbon can also become graphite with no barrier, which may be too easy, the precursor alone still stops up to 650 °C in rev-vdW-DF2. Other residues, or fragments that don't reach bare C, can still shut the face, so that is no sign of stability either. ", "rev-vdW-DF2": 0.0, "r²SCAN+rVV10": 0.0, "optB88-vdW": 0.0, "RPBE": 0.0}, {"member": "Co(tmeda)Cl2", "note": "With shared crowding, 0 K. Any metal from the precursor by itself grows at this compound face's rates, though it would soon cover the face, so such growth may be false. As the precursor lands, a ligand already lets go of much of its hold on the metal, so its binding includes that, and its first barriers aren't those of the whole molecule. Whether a search finds such a form is partly chance, and can make similar precursors' binding differ by over 2 eV. The precursor's carbon has no sink in the model's main runs, so any that stays shuts the face, and limits the growth by assumption. A lack of deposition by the precursor alone, or a window's upper end, is therefore no sign that it's stable. In the other limit, if its carbon can also become graphite with no barrier, which may be too easy, the precursor alone first goes on depositing at 450 °C in rev-vdW-DF2. Only bare C atoms and chains become graphite, so any other fragments can jam the face, and delay that by over 100 K. In rev-vdW-DF2 at 350 to 400 °C a dose converts or removes nearly all of the main solid in the one layer within reach, so with a deeper reach it might go on. Near or below the simulated amounts of Cl*, DFT's layers rebuild the face or react, so their saturation is unsure, and a real face may go on reacting.", "rev-vdW-DF2": 75.0, "r²SCAN+rVV10": 0.0, "optB88-vdW": 75.0, "RPBE": 0.0}, {"member": "Co2(CO)8", "note": "Any metal from the precursor by itself grows at this compound face's rates, though it would soon cover the face, so such growth may be false. The precursor's carbon has no sink in the model's main runs, so any that stays shuts the face, and limits the growth by assumption. A lack of deposition by the precursor alone, or a window's upper end, is therefore no sign that it's stable. In the other limit, if its carbon can also become graphite with no barrier, which may be too easy, the precursor alone first goes on depositing at 275 °C in rev-vdW-DF2. Only bare C atoms and chains become graphite, so any other fragments can jam the face, and delay that by over 100 K. Near or below the simulated amounts of Cl*, DFT's layers rebuild the face or react, so their saturation is unsure, and a real face may go on reacting.", "rev-vdW-DF2": 0.0, "r²SCAN+rVV10": 0.0, "optB88-vdW": 0.0, "RPBE": 0.0}, {"member": "CoCl2", "note": "For this halide the functionals may err downhill. rev-vdW-DF2's enthalpy of 1/2 [CoCl2]2(g) → Co(s) + Cl2(g) at 25 °C is 0.99 eV, 40% under ωB97M-V's 1.66 (which uses the metal's measured sublimation), and optB88-vdW's is near it. So their growth, above all by the precursor alone, may be false or begin too cold. Any metal from the precursor by itself grows at this compound face's rates, though it would soon cover the face, so such growth may be false. In rev-vdW-DF2 CoCl2's dose is over 10,000 times its vapour pressure at 50 to 225 °C, so it would probably just condense there. The model doesn't let it, so any growth there may be false. In rev-vdW-DF2 at 275 to 400 °C a dose converts or removes nearly all of the main solid in the one layer within reach, so with a deeper reach it might go on. Near or below the simulated amounts of Cl*, DFT's layers rebuild the face or react, so their saturation is unsure, and a real face may go on reacting.", "rev-vdW-DF2": 0.0, "r²SCAN+rVV10": 0.0, "optB88-vdW": 0.0, "RPBE": 0.0}, {"member": "CoCp(CO)2", "note": "Any metal from the precursor by itself grows at this compound face's rates, though it would soon cover the face, so such growth may be false. The precursor's carbon has no sink in the model's main runs, so any that stays shuts the face, and limits the growth by assumption. A lack of deposition by the precursor alone, or a window's upper end, is therefore no sign that it's stable. In the other limit, if its carbon can also become graphite with no barrier, which may be too easy, the precursor alone first goes on depositing at 375 °C in rev-vdW-DF2. Only bare C atoms and chains become graphite, so any other fragments can jam the face, and delay that by over 100 K. ", "rev-vdW-DF2": 0.0, "r²SCAN+rVV10": 0.0, "optB88-vdW": 0.0, "RPBE": 0.0}, {"member": "CoH(PF3)4", "note": "Any metal from the precursor by itself grows at this compound face's rates, though it would soon cover the face, so such growth may be false. Growth counts as self-limited at 425 to 600 °C in optB88-vdW, though it's unlimited at a lower temperature. Only thresholds tell the two apart, so it may still rise in step with the dose.", "rev-vdW-DF2": 0.0, "r²SCAN+rVV10": 0.0, "optB88-vdW": 0.0, "RPBE": 0.0}], "agreement": {"margin": 25.0, "all methods but RPBE": {"on_each_member's_sign": {"agree": 0, "disagree": 0, "too_close_to_tell": 13}, "on_each_pair's_order": {"agree": 0, "disagree": 0, "too_close_to_tell": 78}}, "all methods": {"on_each_member's_sign": {"agree": 0, "disagree": 0, "too_close_to_tell": 13}, "on_each_pair's_order": {"agree": 0, "disagree": 0, "too_close_to_tell": 78}}, "r²SCAN+rVV10 against rev-vdW-DF2": {"on_each_member's_sign": {"agree": 0, "disagree": 0, "too_close_to_tell": 13}, "on_each_pair's_order": {"agree": 0, "disagree": 0, "too_close_to_tell": 78}, "mean_difference": -5.77, "mean_absolute_difference_as_percent_of_the_mean_size": null, "mean_absolute_difference_in_changes_between_members_as_percent_of_their_mean_size": null}, "optB88-vdW against rev-vdW-DF2": {"on_each_member's_sign": {"agree": 1, "disagree": 0, "too_close_to_tell": 12}, "on_each_pair's_order": {"agree": 12, "disagree": 0, "too_close_to_tell": 66}, "mean_difference": 0.0, "mean_absolute_difference_as_percent_of_the_mean_size": null, "mean_absolute_difference_in_changes_between_members_as_percent_of_their_mean_size": null}, "RPBE against rev-vdW-DF2": {"on_each_member's_sign": {"agree": 0, "disagree": 0, "too_close_to_tell": 13}, "on_each_pair's_order": {"agree": 0, "disagree": 0, "too_close_to_tell": 78}, "mean_difference": -5.77, "mean_absolute_difference_as_percent_of_the_mean_size": null, "mean_absolute_difference_in_changes_between_members_as_percent_of_their_mean_size": null}}}]}